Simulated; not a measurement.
{"series": "The size of Sn on a site of Ga in crystals with a gap, at the charge +1", "what_changes": "the host", "about": "These values are gathered from the members' own records, and the series may have further members that aren't given here. A pair of members is compared in the methods that have both. The methods disagree on it if two put it in opposite orders, each by more than any stated margin, and it's otherwise too close to tell if one is within that margin. Signs are counted likewise. A percentage is null where the mean size is within the margin. Agreement between methods doesn't show that they're right.", "quantities": [{"quantity": "the relaxation volume with the Fermi level tied to the conduction band's edge, in Å³", "methods_and_checks": ["Plane-wave PAW DFT, from supercells' stresses, with each method on its own lattice. Against measurements, and as a share of their mean size, HSE06 missed the volumes of 12 dopants in Si, Ge, GaAs and diamond by 20% on average, the pressure shifts of 16 levels in Si, Ge, GaAs and InP by 19%, and the traceless dipoles of 6 defects in Si and diamond by 26%, with every clear sign right. Most of those levels' shifts are largely the band's own. No other host was checked, and so no oxide or nitride."], "members": [{"member": "crystalline InGaZnO4 with Ga and Zn ordered", "HSE06": 13.3, "DD-r²SCAN": 12.9, "r²SCAN": 13.0}, {"member": "wurtzite GaN", "HSE06": 12.8, "DD-r²SCAN": 12.7, "r²SCAN": 12.9}, {"member": "zinc-blende GaAs", "HSE06": 30.7, "DD-r²SCAN": 30.5, "r²SCAN": 30.5}, {"member": "β-Ga2O3", "HSE06": 13.6, "DD-r²SCAN": 13.3, "r²SCAN": 13.5}], "agreement": {"margin": 0.7, "all methods": {"on_each_member's_sign": {"agree": 4, "disagree": 0}, "on_each_pair's_order": {"agree": 3, "disagree": 0, "too_close_to_tell": 3}}, "DD-r²SCAN against HSE06": {"on_each_member's_sign": {"agree": 4, "disagree": 0}, "on_each_pair's_order": {"agree": 3, "disagree": 0, "too_close_to_tell": 3}, "mean_difference": -0.25, "mean_absolute_difference_as_percent_of_the_mean_size": 1.4, "mean_absolute_difference_in_changes_between_members_as_percent_of_their_mean_size": 1.9}, "r²SCAN against HSE06": {"on_each_member's_sign": {"agree": 4, "disagree": 0}, "on_each_pair's_order": {"agree": 3, "disagree": 0, "too_close_to_tell": 3}, "mean_difference": -0.125, "mean_absolute_difference_as_percent_of_the_mean_size": 1.0, "mean_absolute_difference_in_changes_between_members_as_percent_of_their_mean_size": 2.4}}}]}